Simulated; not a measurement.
{"series": "XPS lines: Sb in place of the Si on the dangling bonds in a stack of SiO₂ on the polar faces of 4H-SiC", "what_changes": "the site. The atom with the hole differs too, as each member says", "about": "These values are gathered from the members' own records, and the series may have further members that aren't given here. A pair of members is compared in the methods that have both. The methods disagree on it if two put it in opposite orders, each by more than any stated margin, and it's otherwise too close to tell if one is within that margin. Signs are counted likewise. A percentage is null where the mean size is within the margin. Agreement between methods doesn't show that they're right.", "quantities": [{"quantity": "the added atom's Sb 3d binding energy from the valence edge of 4H-SiC, less that of gaseous SbH₃ from the vacuum, in eV, with the defect in charge 0", "methods_and_checks": ["XPS binding energies by ΔSCF in VASP 6.6.1, with plane waves to 420 eV and PAW potentials, in the screened hybrid HSE06, the meta-GGA r²SCAN and the GGA PBEsol, each self-consistent. A binding energy is the total energy with one core electron taken from one atom, less the ground state's, with the atoms held. The valence electrons relax about the hole. The hole is spherical and has no spin, and the other core electrons are frozen, so there are no multiplets, spin–orbit splittings, satellites or widths. The structures were relaxed beforehand in our DFT code's HSE06. The runs have the one k-point (¼, ¼, ¼). The electron leaves the cell, and the hole's periodic images are removed by this study's own solution of Komsa and Pasquarello's model, with the layers' calculated optical permittivities. That leaves a lone hole at its nearest interface, with the thick layer on each side going on for ever, and with any layer of under 8.5 Å between them as it is. No layer has free carriers. The defect has the lowest form that a search found near its site, from starts that were built by rule or proposed by learned potentials. It's named as it was built, and its bonds show what it became. Only a few of the added and near atoms have a hole. Most near ones were picked for a bond to an added atom or for the largest change of their potential in our DFT code, so they aren't typical. Each charge has the spin that a search for lower electronic states found in our DFT code, and keeps it with the hole. Of the charges that stayed at the defect, those given are up to three that HSE06 has lowest as the Fermi level crosses the gap of 4H-SiC, with the one at its top, and the neutral one of a bare O vacancy. None under −4 was tried, and those over +4 only for some impurities and added protons. The defect's own images are removed by that model too, with static permittivities, and its cell is lined up with the clean stack at the far atoms. Each binding energy is calculated as a difference from the same line in a gas. A shift uses no measured value. The valence edge of 4H-SiC is its bulk's, at the layer's middle in the clean stack, in each functional's own bands, and a crystal's includes spin–orbit coupling. Its distance from this cell's last filled level is our DFT code's, with r²SCAN's for PBEsol. A measurement from the Fermi level is higher by that level's height over the edge. Against measurements, this study's HSE06 values (r²SCAN's at metals) were off on average by 0.32 eV (28.4%) in 55 shifts of atoms at interfaces or defects (with the right sign in 50 of the 51 of 0.3 eV or more), 0.33 eV (12.1%) in 16 shifts between layers (with the right sign in 16 of the 16 of 0.3 eV or more) and 0.42 eV (42% of a typical shift of 1 eV) in 38 lines counted from another element's or from a metal's Fermi level. Our marks are 25% with nine right signs in ten for each of the first two groups, and 0.5 eV for the third. By those, the first misses. Without GeO₂'s values, whose miss led us to change Ge's PAW file, the first group was 0.29 eV (26.6%) off, and the first misses. 49 more measured values have no calculated one. A measured peak's assignment to a bonding is itself often inferred, and some were measured on another shell, as Ga's and Ge's 3d. As a test of the frozen core, HSE06's shifts between gas molecules were set against all-electron ΔSCF in PySCF: Sb 3d was, in one shift, 0.10 eV (3%) too large. Each value is one atom's, in one small model, and atoms of one bonding differ by a few tenths of an eV in a glass. The core is frozen but for the hole."], "members": [{"member": "a dangling bond on Si, backed by three C, with Sb in place of the Si (built at H183 and Si171), 0.3 Å into the 4H-SiC from interface 1: Sb283, added, with bonds to three C", "HSE06": -8.47, "r²SCAN": -8.11, "PBEsol": -7.9}, {"member": "a dangling bond on Si, backed by three O, with Sb in place of the Si (built at H189 and Si188), 4.8 Å into the amorphous SiO₂ from interface 1: Sb283, added, with bonds to three O", "HSE06": -6.43, "r²SCAN": -6.11, "PBEsol": -6.0}], "agreement": {"margin": 0.1, "all methods": {"on_each_member's_sign": {"agree": 2, "disagree": 0}, "on_each_pair's_order": {"agree": 1, "disagree": 0}}, "r²SCAN against HSE06": {"on_each_member's_sign": {"agree": 2, "disagree": 0}, "on_each_pair's_order": {"agree": 1, "disagree": 0}, "mean_difference": 0.34, "mean_absolute_difference_as_percent_of_the_mean_size": 4.6, "mean_absolute_difference_in_changes_between_members_as_percent_of_their_mean_size": 2.0}, "PBEsol against HSE06": {"on_each_member's_sign": {"agree": 2, "disagree": 0}, "on_each_pair's_order": {"agree": 1, "disagree": 0}, "mean_difference": 0.5, "mean_absolute_difference_as_percent_of_the_mean_size": 6.7, "mean_absolute_difference_in_changes_between_members_as_percent_of_their_mean_size": 6.9}}}]}